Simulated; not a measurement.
{"series": "Paramagnetic Ag on a cation's site, where that cation's formal charge and the defect's charge add to +6, with S = 1/2", "what_changes": "the host or the site, and with them perhaps the atom that holds the spin", "about": "These values are gathered from the members' own records, and the series may have further members that aren't given here. A pair of members is compared in the methods that have both. The methods disagree on it if two put it in opposite orders, each by more than any stated margin, and it's otherwise too close to tell if one is within that margin. Signs are counted likewise. A percentage is null where the mean size is within the margin. Agreement between methods doesn't show that they're right.", "quantities": [{"quantity": "the isotropic hyperfine coupling of ¹⁰⁷Ag, in MHz", "methods_and_checks": ["These are calculated by DFT in VASP, in HSE06, a dielectric-dependent PBE0, r²SCAN and PBEsol, all at HSE06's static structure, with no spin–orbit coupling. Even in the hybrids, a small isotropic part can be off by tens of per cent or more for that reason, as each record's tests on radicals show. Each cell has one k-point. For the same spin density a coupling goes as 1/S. Against measured couplings, HSE06's median error in size was 7% for nuclei other than transition-metal guests' own, which passed our check, and 39% for those, which missed it: d³ and d⁵ ions were too small, and the d⁷ and d⁸ ions of Co, Ni and Cu too large."], "members": [{"member": "Ag_Hf(+2) in monoclinic HfO₂", "HSE06": 3.64, "DD-PBE0": 3.44, "r²SCAN": 3.0, "PBEsol": 1.89}, {"member": "Ag_Zr(+2) in monoclinic ZrO₂", "note": "a small coupling of Zr is rough; perhaps not the lowest state", "HSE06": 3.1, "DD-PBE0": 2.77, "r²SCAN": 2.65, "PBEsol": 2.01}], "agreement": {"margin": 1.0, "all methods": {"on_each_member's_sign": {"agree": 2, "disagree": 0}, "on_each_pair's_order": {"agree": 0, "disagree": 0, "too_close_to_tell": 1}}, "DD-PBE0 against HSE06": {"on_each_member's_sign": {"agree": 2, "disagree": 0}, "on_each_pair's_order": {"agree": 0, "disagree": 0, "too_close_to_tell": 1}, "mean_difference": -0.265, "mean_absolute_difference_as_percent_of_the_mean_size": 7.9, "mean_absolute_difference_in_changes_between_members_as_percent_of_their_mean_size": null}, "r²SCAN against HSE06": {"on_each_member's_sign": {"agree": 2, "disagree": 0}, "on_each_pair's_order": {"agree": 0, "disagree": 0, "too_close_to_tell": 1}, "mean_difference": -0.545, "mean_absolute_difference_as_percent_of_the_mean_size": 16.2, "mean_absolute_difference_in_changes_between_members_as_percent_of_their_mean_size": null}, "PBEsol against HSE06": {"on_each_member's_sign": {"agree": 2, "disagree": 0}, "on_each_pair's_order": {"agree": 0, "disagree": 0, "too_close_to_tell": 1}, "mean_difference": -1.42, "mean_absolute_difference_as_percent_of_the_mean_size": 42.1, "mean_absolute_difference_in_changes_between_members_as_percent_of_their_mean_size": null}}}, {"quantity": "the net spin in the space that is nearer to the guest than to any other atom, in electrons", "methods_and_checks": ["These are calculated by DFT in VASP, in HSE06, a dielectric-dependent PBE0, r²SCAN and PBEsol, all at HSE06's static structure, with no spin–orbit coupling. Even in the hybrids, a small isotropic part can be off by tens of per cent or more for that reason, as each record's tests on radicals show. Each cell has one k-point. For the same spin density a coupling goes as 1/S. Against measured couplings, HSE06's median error in size was 7% for nuclei other than transition-metal guests' own, which passed our check, and 39% for those, which missed it: d³ and d⁵ ions were too small, and the d⁷ and d⁸ ions of Co, Ni and Cu too large."], "members": [{"member": "Ag_Hf(+2) in monoclinic HfO₂", "HSE06": -0.002, "DD-PBE0": -0.002, "r²SCAN": -0.003, "PBEsol": -0.003}, {"member": "Ag_Zr(+2) in monoclinic ZrO₂", "note": "a small coupling of Zr is rough; perhaps not the lowest state", "HSE06": -0.003, "DD-PBE0": -0.003, "r²SCAN": -0.004, "PBEsol": -0.004}], "agreement": {"margin": 0.02, "all methods": {"on_each_member's_sign": {"agree": 0, "disagree": 0, "too_close_to_tell": 2}, "on_each_pair's_order": {"agree": 0, "disagree": 0, "too_close_to_tell": 1}}, "DD-PBE0 against HSE06": {"on_each_member's_sign": {"agree": 0, "disagree": 0, "too_close_to_tell": 2}, "on_each_pair's_order": {"agree": 0, "disagree": 0, "too_close_to_tell": 1}, "mean_difference": 0.0, "mean_absolute_difference_as_percent_of_the_mean_size": null, "mean_absolute_difference_in_changes_between_members_as_percent_of_their_mean_size": null}, "r²SCAN against HSE06": {"on_each_member's_sign": {"agree": 0, "disagree": 0, "too_close_to_tell": 2}, "on_each_pair's_order": {"agree": 0, "disagree": 0, "too_close_to_tell": 1}, "mean_difference": -0.001, "mean_absolute_difference_as_percent_of_the_mean_size": null, "mean_absolute_difference_in_changes_between_members_as_percent_of_their_mean_size": null}, "PBEsol against HSE06": {"on_each_member's_sign": {"agree": 0, "disagree": 0, "too_close_to_tell": 2}, "on_each_pair's_order": {"agree": 0, "disagree": 0, "too_close_to_tell": 1}, "mean_difference": -0.001, "mean_absolute_difference_as_percent_of_the_mean_size": null, "mean_absolute_difference_in_changes_between_members_as_percent_of_their_mean_size": null}}}]}